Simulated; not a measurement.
{"property": "segregation of a dopant, solute or vacancy to a planar fault", "host": "InP", "host_structure": "zinc-blende", "fault": "coherent twin boundary on (1 1 1)", "guest": "As on a site of P, neutral", "series": ["Guests on sites of P at the coherent twin boundary on (1 1 1) in zinc-blende InP"], "definition": "A segregation energy is that of the cell with the guest at a site, less that with it at the reference, 8.1 Å from the fault's middle. A negative one means that the fault binds the guest. The twin is a rotated one, which keeps the crystal's polarity. The record is for this charge alone, which needn't be the stable one.", "method": "r²SCAN, with plane waves and PAW, in a fixed periodic cell of 240 sites, in which the faults lie 17 Å apart and the guest 14.5 Å from its images. The learned potential PET-MAD, which knows no charge, relaxed 20 starts, with the guest or its neighbours pushed off each site. r²SCAN relaxed every atom, from each ideal site, shaken and without symmetry. The plane waves faded out smoothly about a cutoff of 390 eV, with Gaussian smearing of 0.01 eV, and energies are taken to zero width. The k-mesh was 2×2×1, shifted off Γ. The DFT code's search for lower electronic states ran on each final structure, and included magnetic ones. HSE06 and PBEsol repeated the main sites as single points on r²SCAN's structures, at 300 and 300 eV. The structures were scaled by 0.995 for PBEsol, which brings the pure host to that functional's own volume. There is no spin–orbit coupling, and no vibration or temperature. Neighbours are listed out to 3.12 Å, or to 1.22 times the nearest one's distance if that is more.", "known_errors": "No segregation energy has been checked against a measurement. Wider or longer cells moved ten guests' energies by 0.003 eV (3%) on average, and at most by 0.019. A search with about three times the starts, and harder shakes, changed one of 32 cases drawn at random by over 0.01 eV: an interstitial H, by 0.08. None of those guests had a lone pair.", "segregation_energy_on_the_site_nearest_the_fault's_middle_eV": {"r2SCAN": -0.002, "HSE06": -0.001, "PBEsol": -0.002}, "agreement": "Every method is within 0.01 of zero.", "sites": [{"height_ang": 1.28, "segregation_energy_eV": {"r2SCAN": -0.002, "HSE06": -0.001, "PBEsol": -0.002}, "r2SCAN": {"without_the_guest": {"stacking": "hexagonal", "neighbours_ang": "3 In at 2.557, 1 In at 2.565", "bader_charge_e": -0.98}, "neighbours_ang": "3 In at 2.619, 1 In at 2.627", "move_off_the_site_ang": 0.0, "bader_charge_e": -0.87, "gap_on_a_mesh_that_misses_the_band_edges_eV": 1.81}}, {"height_ang": -2.14, "segregation_energy_eV": {"r2SCAN": 0.0, "HSE06": 0.0, "PBEsol": 0.001}, "r2SCAN": {"without_the_guest": {"stacking": "cubic", "neighbours_ang": "4 In at 2.558", "bader_charge_e": -0.98}, "neighbours_ang": "4 In at 2.621", "move_off_the_site_ang": 0.0, "bader_charge_e": -0.87, "gap_on_a_mesh_that_misses_the_band_edges_eV": 1.81}}, {"height_ang": 4.69, "segregation_energy_eV": {"r2SCAN": 0.0}, "r2SCAN": {"without_the_guest": {"stacking": "cubic", "neighbours_ang": "4 In at 2.558", "bader_charge_e": -0.98}, "neighbours_ang": "4 In at 2.619", "move_off_the_site_ang": 0.0, "bader_charge_e": -0.87, "gap_on_a_mesh_that_misses_the_band_edges_eV": 1.81}}, {"height_ang": -5.55, "segregation_energy_eV": {"r2SCAN": 0.0}, "r2SCAN": {"without_the_guest": {"stacking": "cubic", "neighbours_ang": "4 In at 2.558", "bader_charge_e": -0.98}, "neighbours_ang": "4 In at 2.619", "move_off_the_site_ang": 0.0, "bader_charge_e": -0.87, "gap_on_a_mesh_that_misses_the_band_edges_eV": 1.81}}, {"height_ang": 8.1, "role": "the reference", "stands_at_eV": 0.0, "r2SCAN": {"without_the_guest": {"stacking": "cubic", "neighbours_ang": "4 In at 2.558", "bader_charge_e": -0.98}, "neighbours_ang": "4 In at 2.619", "move_off_the_site_ang": 0.0, "bader_charge_e": -0.87, "gap_on_a_mesh_that_misses_the_band_edges_eV": 1.82}}], "change_in_the_fault's_energy_for_each_percent_of_those_sites_mJ_per_m2": {"about": "It's an estimate for dilute guests spread at random, with no segregation. One part sums the energies on the 3 atomic planes of P nearest the fault, and is uncertain by about 0.2, from the reference alone. The other is from the fault's own stress, as each per cent changes the lattice by +0.033%, taken as alike along all axes.", "r2SCAN": 0.0, "its_parts": {"from_the_sites": 0.0, "from_the_lattice": 0.1}}, "relaxation_volume_at_the_reference_from_the_cell's_pressure_r2SCAN_ang3": 5.1, "clean_fault_r2SCAN": {"energy_mJ_per_m2": 9.0, "expansion_along_the_normal_ang": 0.008, "volume_for_each_site_ang3": 25.77}, "perfect_crystal_r2SCAN": {"space_group": "F-43m (216)", "unstrained_cell_to_which_the_indices_refer": {"a_ang": 5.907, "b_ang": 5.907, "c_ang": 5.907, "alpha": 90.0, "beta": 90.0, "gamma": 90.0}, "bulk_modulus_at_fixed_shape_and_sites_GPa": 68, "unstrained_gap_eV": 1.03}, "structures_r2SCAN": {"about": "The atoms are those nearest the guest, in Å from it, with z along the fault's normal.", "cell_ang": [[12.53, -7.234, 0.0], [0.0, 14.469, 0.0], [0.0, 0.0, 34.119]], "at_a_height_of_1.28_ang": ["As 0.000 0.000 0.000", "In 2.138 1.234 0.875", "In 0.000 -2.469 0.875", "In -2.138 1.234 0.875", "In 0.001 0.000 -2.627", "P 2.098 3.632 0.000", "P 4.194 0.001 0.000", "P -2.096 -3.633 0.000", "P 2.096 -3.633 0.000", "P -4.194 0.001 0.000", "P -2.098 3.632 0.000", "P 2.098 1.211 3.427", "P -2.097 1.211 3.427", "P 0.000 -2.422 3.427", "P 2.098 1.211 -3.439", "P 0.000 -2.422 -3.439", "P -2.097 1.211 -3.439"], "at_the_reference": ["As 0.000 0.000 0.000", "In 2.138 1.234 0.875", "In 0.000 -2.469 0.875", "In -2.138 1.234 0.875", "In 0.000 0.000 -2.620", "P 2.097 3.632 0.000", "P 4.194 0.000 0.000", "P -2.097 -3.632 0.000", "P 2.097 -3.632 0.000", "P -4.194 0.000 0.000", "P -2.097 3.632 0.000", "P -2.098 -1.211 -3.425", "P 2.099 -1.211 -3.425", "P 0.000 2.423 -3.425", "P 2.097 1.211 3.428", "P 0.000 -2.422 3.428", "P -2.098 1.211 3.428"]}, "run_times": ["r²SCAN relaxation of the perfect crystal, in the DFT code (2 atoms): 7 s on 8 vCPUs (AMD EPYC).", "r²SCAN relaxation of a fault, with single points of it and of the perfect crystal, in the DFT code (20 atoms): 82 s on 16 vCPUs (AMD EPYC).", "a search of a guest's sites and forms on the learned potential PET-MAD (240 atoms): 103 s on 16 vCPUs (AMD EPYC).", "r²SCAN runs of the wide cell without a guest, in the DFT code, 2 runs (240 atoms): 53 to 284 s each on 16 vCPUs (AMD EPYC).", "r²SCAN relaxation and single point of a guest at one site, in the DFT code, 2 runs (240 atoms): 613 to 698 s each on 16 vCPUs (AMD EPYC).", "r²SCAN relaxation and single point of a guest at one site, in the DFT code, 3 runs (240 atoms): 440 to 485 s each on 32 vCPUs (AMD EPYC).", "HSE06 single points on r²SCAN's structures, in the DFT code (240 atoms): 95 s on one H100.", "PBEsol search for the perfect crystal's volume, in the DFT code (2 atoms): 4 s on 8 vCPUs (AMD EPYC).", "PBEsol single points on r²SCAN's structures, in the DFT code, 3 runs (240 atoms): 276 to 286 s each on 16 vCPUs (AMD EPYC)."]}